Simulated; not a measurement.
{"material": "P2₁/m V₂O₅(001) on P6₃/mmc InSe(0001)", "family": "junctions of semiconductors and insulators", "design": {"substrate": "InSe", "film": "V2O5", "fit": 1}, "method": "One abrupt interface between two stoichiometric slabs in vacuum, at 0 K, with the film strained to the substrate. Indices are on the axes of each space group's standard setting. Each crystal was relaxed beforehand in r²SCAN+rVV10 in VASP. The learned potential PET-MAD ranked its faces and endings, and with D3 chose the arrangement, and but for magnetic metals and some other magnets set the film's thinning and inner displacements and each slab's far face, which DFT holds as they are. r²SCAN+rVV10 in our DFT code (PAW, 480 eV, dipole correction) relaxed up to 6 Å on each side of the interface, and the same atoms of each slab alone, for up to three pairs of endings. The values are those of the pair with the highest work of separation less the cost of its two cuts, which is the potential's less what the bare slabs gain in DFT. Band edges are those of the unstrained bulk crystals in HSE06, plus any spin–orbit shift from r²SCAN in VASP, lined up by the atoms' potentials in each slab's middle, and followed to the interface along any field there.", "check_against_measurements": {"summary": "The valence offsets were compared with published measurements on 103 pairs, whatever face was measured, and the conduction offsets on 40, many of them derived from measured gaps. They were 0.91 and 0.93 eV off (root mean square). Half of the valence offsets were within 0.38 eV, but 19 missed by over 1 eV, and the worst by 3.9 eV. Sorted afterwards, those with a face that is said to be made neutral by a partly filled plane, or with a warning of a field, did no better than predicting no change, and those with a gap of over 6 eV were about 1.2 eV off. The work and the dipole are unchecked. About a fifth of the library was added after this comparison: most of its magnets, ordered alloys and semimetals, every crystal of over 24 atoms, and those with Pr, Nd or a noble gas.", "properties": {"valence offset": {"bar": "missed, with a mean error in a change of 0.92 eV, against a bar of 0.35 and 1.76 for predicting no change", "least_change_taken_as_resolved": "0.95 eV"}, "conduction offset": {"bar": "missed, with a mean error in a change of 0.70 eV, against a bar of 0.35 and 1.42 for predicting no change", "least_change_taken_as_resolved": "0.95 eV"}}}, "warnings": ["Nothing tests how far the two crystals would react in time, or whether this interface could be grown. Other faces, endings or oxygen contents can give very different values."], "caution": "Some of these results are doubtful; see the notes after them.", "substrate": {"formula": "InSe", "space_group": "P6_3/mmc", "lattice_lengths_A": [4.026, 4.026, 16.911], "face": "(0001)", "cells_in_the_ending": 1, "outer_planes_before_relaxing": "Se, In at 1.3 Å", "on_the_relaxed_bare_face": "each element's outermost atom lies at a depth of 0.0 Å for Se and 1.3 Å for In", "hse06_gap_eV": 1.12, "r2scan_rvv10_gap_without_spin_orbit_coupling_eV": 0.81, "spin_orbit_coupling_included": true, "bare_ionisation_energy_eV": 5.69, "bare_electron_affinity_eV": 4.57}, "film": {"formula": "V2O5", "space_group": "P2_1/m", "lattice_lengths_A": [6.248, 3.549, 6.996], "face": "(001)", "cells_in_the_ending": 1, "outer_planes_before_relaxing": "O, VO at 1.5 Å, O₂ at 2.2 Å, V at 2.8 Å", "on_the_relaxed_bare_face": "each element's outermost atom lies at a depth of 0.0 Å for O and 1.5 Å for V", "note": "The lattice lengths are the unstrained crystal's, and the bare levels the strained film's.", "hse06_gap_eV": 2.83, "r2scan_rvv10_gap_without_spin_orbit_coupling_eV": 1.75, "spin_orbit_coupling_included": false, "bare_ionisation_energy_eV": 9.78, "bare_electron_affinity_eV": 6.94}, "fit": "2 cells of V₂O₅(001) on 3 of InSe(0001), with [1-10] along [1-100], in 42.1 Å² and 120 atoms; the film is strained by −1.8% and −3.4% in the plane and +4.2% along its normal", "values": {"valence_offset_eV": -2.46, "conduction_offset_eV": -0.75, "work_of_separation_J_per_m2": 0.23, "shortest_distance_across_A": 3.02, "interface_dipole_eV": 1.62, "alignment": "staggered (type II), with the lower conduction edge in V₂O₅ and the higher valence edge in InSe"}, "standard_errors": {"valence_offset_eV": 0.2, "conduction_offset_eV": 0.2, "interface_dipole_eV": 0.2}, "definitions": {"valence_offset_eV": "The film's valence edge less the substrate's.", "conduction_offset_eV": "The film's conduction edge less the substrate's.", "work_of_separation_J_per_m2": "The energy to part the interface into two relaxed slabs, with the film still strained.", "shortest_distance_across_A": "The shortest distance between an atom of the substrate and one of the film.", "interface_dipole_eV": "How far joining raises the film's levels against the substrate's, from where a common vacuum level puts them.", "standard_errors": "Rough allowances for tied endings, a field in a slab, charge in r²SCAN's bands or a semimetal's gap on the k-mesh. They aren't statistical, and leave out the method's own error."}, "search": ["the learned potential PET-MAD, with D3's dispersion, relaxed 32 placings, and has a work of separation of 0.36 J/m² for this one", "InSe ends, before relaxing and in one cell of its face, in Se, In at 1.3 Å", "V₂O₅ ends, before relaxing and in one cell of its face, in O, VO at 1.5 Å, O₂ at 2.2 Å, V at 2.8 Å"], "other_endings": [], "bonding": "shortest distance across 3.02 Å (O–Se, the film's atom first); contacts within 1.17 times their covalent radii and 0.7 Å of both atoms' shortest: none", "structure": {"cell_A": [[0.0, 6.973, 0.0], [-6.038, -3.486, 0.0], [0.0, 0.0, 60.48]], "symbols": "Se In In Se Se In In Se Se In In Se Se In In Se Se In In Se Se In In Se Se In In Se Se In In Se Se In In Se O O V O O V O O V O O V O O O O V O O V O O V O O V O O O O V O O V O O V O O V O O O O V O O V O O V O O V O O O O V O O V O O V O O V O O O O V O O V O O V O O V O O", "substrate_atoms": 36, "positions_from_the_learned_potential_A": [[-4.02, 2.33, 7.1], [-2.01, 1.17, 8.37], [-2.01, 1.16, 11.17], [-4.03, 2.32, 12.44], [-2.01, 1.16, 15.57], [-4.03, 2.32, 16.84], [-4.03, 2.32, 19.63], [-2.01, 1.16, 20.89], [-4.03, 2.32, 24.02], [-2.01, 1.17, 25.3], [-2.01, 1.19, 28.09], [-4.02, 2.31, 29.36], [-6.03, -1.16, 7.1], [-4.02, -2.32, 8.37], [-4.03, -2.32, 11.17], [-6.04, -1.16, 12.44], [-4.03, -2.32, 15.57], [-6.04, -1.16, 16.84], [-6.04, -1.16, 19.63], [-4.03, -2.32, 20.89], [-6.04, -1.16, 24.02], [-4.03, -2.33, 25.32], [-4.06, -2.34, 28.12], [-0.01, 2.34, 29.36], [-2.01, -1.16, 7.1], [-6.03, 1.17, 8.37], [-6.04, 1.16, 11.17], [-2.01, 5.81, 12.44], [-6.04, 1.16, 15.57], [-2.01, 5.81, 16.84], [-2.01, 5.81, 19.63], [-6.04, 1.16, 20.89], [-2.01, 5.81, 24.02], [-6.03, 1.16, 25.3], [-6.02, 1.15, 28.09], [-2.01, -1.16, 29.24], [-2.98, 0.6, 53.38], [-1.12, 4.31, 51.97], [-3.19, 0.95, 51.88], [-1.7, 1.83, 51.26], [-2.32, -0.59, 51.01], [-1.55, 5.04, 50.5], [-5.94, 2.2, 49.98], [-3.56, 1.56, 49.58], [-1.9, 2.18, 49.06], [-1.14, 0.85, 48.53], [-1.76, 5.41, 48.27], [-0.27, 6.27, 47.66], [-2.34, 2.94, 47.61], [-3.01, 0.69, 46.12], [-0.43, 6.51, 46.12], [-1.09, 4.25, 44.63], [-3.18, 0.93, 44.57], [-1.67, 1.77, 43.93], [-2.32, -0.68, 43.79], [-1.53, 5.03, 43.17], [-5.93, 2.18, 42.66], [-3.52, 1.49, 42.29], [-1.88, 2.13, 41.78], [-1.1, 0.87, 41.16], [-1.74, 5.39, 41.02], [-0.24, 6.23, 40.38], [-2.32, 2.91, 40.32], [-2.99, 0.65, 38.83], [-0.41, 6.48, 38.83], [-1.12, 4.26, 37.39], [-3.17, 0.92, 37.31], [-1.69, 1.79, 36.68], [-2.32, -0.63, 36.43], [-1.55, 5.01, 35.93], [-5.95, 2.15, 35.39], [-3.55, 1.5, 34.99], [-1.9, 2.13, 34.5], [-1.13, 0.8, 33.98], [-1.76, 5.37, 33.64], [-0.23, 6.23, 33.12], [-2.34, 2.87, 33.0], [-0.35, 6.67, 31.62], [-6.0, -1.15, 53.38], [-4.14, 2.57, 51.97], [-0.17, 2.69, 51.88], [-4.72, 0.09, 51.26], [-5.34, -2.34, 51.01], [-4.57, 3.3, 50.5], [-2.92, 3.94, 49.98], [-0.54, 3.3, 49.58], [-4.92, 0.44, 49.06], [-4.15, -0.89, 48.53], [-4.78, 3.66, 48.27], [-3.29, 4.52, 47.66], [-5.36, 1.2, 47.61], [-6.03, -1.06, 46.12], [-3.45, 4.76, 46.12], [-4.11, 2.51, 44.63], [-0.16, 2.67, 44.57], [-4.69, 0.02, 43.93], [-5.34, -2.42, 43.79], [-4.55, 3.29, 43.17], [-2.91, 3.93, 42.66], [-0.5, 3.23, 42.29], [-4.9, 0.38, 41.78], [-4.11, -0.88, 41.16], [-4.76, 3.65, 41.02], [-3.25, 4.49, 40.38], [-5.34, 1.17, 40.32], [-6.01, -1.09, 38.83], [-3.43, 4.73, 38.83], [-4.13, 2.51, 37.36], [-0.15, 2.67, 37.31], [-4.71, 0.05, 36.68], [-5.34, -2.37, 36.43], [-4.57, 3.27, 35.91], [-2.91, 3.9, 35.38], [-0.53, 3.26, 34.98], [-4.92, 0.39, 34.49], [-4.15, -0.94, 33.98], [-4.77, 3.61, 33.79], [-3.28, 4.47, 33.13], [-5.33, 1.15, 33.0], [-3.6, 4.78, 31.62]], "relaxed_positions_A": [[-4.02, 2.33, 7.1], [-2.01, 1.17, 8.37], [-2.01, 1.16, 11.17], [-4.03, 2.32, 12.44], [-2.01, 1.16, 15.57], [-4.03, 2.32, 16.84], [-4.03, 2.32, 19.63], [-2.01, 1.16, 20.89], [-4.03, 2.32, 24.02], [-2.01, 1.17, 25.29], [-2.0, 1.19, 28.07], [-4.02, 2.31, 29.35], [-6.03, -1.16, 7.1], [-4.02, -2.32, 8.37], [-4.03, -2.32, 11.17], [-6.04, -1.16, 12.44], [-4.03, -2.32, 15.57], [-6.04, -1.16, 16.84], [-6.04, -1.16, 19.63], [-4.03, -2.32, 20.89], [-6.04, -1.16, 24.02], [-4.03, -2.33, 25.3], [-4.05, -2.34, 28.1], [-0.01, 2.33, 29.36], [-2.01, -1.16, 7.1], [-6.03, 1.17, 8.37], [-6.04, 1.16, 11.17], [-2.01, 5.81, 12.44], [-6.04, 1.16, 15.57], [-2.01, 5.81, 16.84], [-2.01, 5.81, 19.63], [-6.04, 1.16, 20.89], [-2.01, 5.81, 24.02], [-6.03, 1.16, 25.29], [-6.01, 1.15, 28.07], [-2.01, -1.16, 29.23], [-2.99, 0.57, 53.36], [-1.14, 4.29, 51.96], [-3.2, 0.93, 51.87], [-1.71, 1.81, 51.24], [-2.33, -0.61, 50.99], [-1.56, 5.02, 50.49], [-5.96, 2.17, 49.97], [-3.57, 1.54, 49.56], [-1.91, 2.16, 49.05], [-1.15, 0.83, 48.52], [-1.78, 5.38, 48.25], [-0.28, 6.25, 47.64], [-2.35, 2.92, 47.59], [-3.02, 0.66, 46.11], [-0.44, 6.49, 46.11], [-1.1, 4.23, 44.62], [-3.19, 0.91, 44.56], [-1.69, 1.75, 43.92], [-2.33, -0.7, 43.78], [-1.54, 5.01, 43.16], [-5.94, 2.16, 42.65], [-3.53, 1.46, 42.28], [-1.89, 2.1, 41.77], [-1.11, 0.84, 41.15], [-1.75, 5.37, 41.01], [-0.25, 6.21, 40.37], [-2.33, 2.89, 40.31], [-3.0, 0.63, 38.82], [-0.42, 6.45, 38.82], [-1.12, 4.26, 37.36], [-3.19, 0.92, 37.3], [-1.7, 1.8, 36.67], [-2.32, -0.62, 36.43], [-1.55, 5.02, 35.91], [-5.94, 2.14, 35.39], [-3.55, 1.51, 35.0], [-1.89, 2.13, 34.5], [-1.12, 0.79, 33.99], [-1.74, 5.35, 33.7], [-0.23, 6.23, 33.13], [-2.33, 2.87, 33.02], [-0.37, 6.66, 31.63], [-6.01, -1.17, 53.36], [-4.15, 2.54, 51.96], [-0.18, 2.67, 51.87], [-4.73, 0.07, 51.24], [-5.35, -2.36, 50.99], [-4.58, 3.28, 50.49], [-2.94, 3.92, 49.97], [-0.55, 3.28, 49.56], [-4.93, 0.41, 49.05], [-4.17, -0.91, 48.52], [-4.8, 3.64, 48.25], [-3.3, 4.5, 47.64], [-5.37, 1.18, 47.59], [-6.04, -1.08, 46.11], [-3.46, 4.74, 46.11], [-4.12, 2.48, 44.62], [-0.17, 2.65, 44.56], [-4.7, 0.0, 43.92], [-5.35, -2.45, 43.78], [-4.56, 3.27, 43.16], [-2.92, 3.91, 42.65], [-0.51, 3.21, 42.28], [-4.91, 0.36, 41.77], [-4.13, -0.9, 41.15], [-4.77, 3.62, 41.01], [-3.27, 4.47, 40.37], [-5.35, 1.15, 40.31], [-6.02, -1.11, 38.82], [-3.44, 4.71, 38.82], [-4.13, 2.51, 37.35], [-0.17, 2.66, 37.3], [-4.72, 0.05, 36.67], [-5.34, -2.36, 36.44], [-4.58, 3.28, 35.9], [-2.91, 3.89, 35.39], [-0.53, 3.26, 34.99], [-4.91, 0.39, 34.5], [-4.14, -0.95, 33.99], [-4.76, 3.6, 33.79], [-3.27, 4.48, 33.13], [-5.33, 1.14, 33.02], [-3.56, 4.81, 31.63]], "largest_force_eV_per_A": 0.032}, "notes_on_the_results": {"warnings": ["The slab of InSe carries a field, by which its levels are put 0.14 eV higher at the interface than in its middle. The values are less sure for that.", "In r²SCAN's narrower gaps the two crystals' bands overlap, so charge that passes between them may make the offsets too small."]}, "run_times": ["structure search with the learned potential PET-MAD and D3 (120 atoms): 225 s on 16 vCPUs (AMD EPYC).", "r²SCAN+rVV10 potentials and edges of a bulk crystal in our DFT code, 2 runs (8 to 14 atoms): 6 to 8 s each on 16 vCPUs (AMD EPYC, Intel Xeon).", "HSE06 band edges of a bulk crystal in our DFT code, 2 runs (8 to 14 atoms): 11 to 14 s each on 16 vCPUs (AMD EPYC, Intel Xeon).", "r²SCAN+rVV10 relaxation of a slab in our DFT code, 3 runs (36 to 120 atoms): 30 to 928 s each on 16 vCPUs (AMD EPYC).", "r²SCAN+rVV10 single point of a slab in our DFT code, 3 runs (36 to 120 atoms): 42 to 199 s each on 16 vCPUs (AMD EPYC, Intel Xeon)."]}